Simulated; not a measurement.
{"material": "Cmc2₁ Ge₂ON₂(010) on R-3c TeO₃(10-11)", "family": "junctions of semiconductors and insulators", "design": {"substrate": "TeO3", "film": "Ge2ON2", "fit": 1}, "method": "One abrupt interface between two stoichiometric slabs in vacuum, at 0 K, with the film strained to the substrate. Indices are on the axes of each space group's standard setting. Each crystal was relaxed beforehand in r²SCAN+rVV10 in VASP. The learned potential PET-MAD ranked its faces and endings, and with D3 chose the arrangement, and but for magnetic metals and some other magnets set the film's thinning and inner displacements and each slab's far face, which DFT holds as they are. r²SCAN+rVV10 in our DFT code (PAW, 480 eV, dipole correction) relaxed up to 6 Å on each side of the interface, and the same atoms of each slab alone, for up to three pairs of endings. The values are those of the pair with the highest work of separation less the cost of its two cuts, which is the potential's less what the bare slabs gain in DFT. Band edges are those of the unstrained bulk crystals in HSE06, plus any spin–orbit shift from r²SCAN in VASP, lined up by the atoms' potentials in each slab's middle, and followed to the interface along any field there.", "check_against_measurements": {"summary": "The valence offsets were compared with published measurements on 103 pairs, whatever face was measured, and the conduction offsets on 40, many of them derived from measured gaps. They were 0.91 and 0.93 eV off (root mean square). Half of the valence offsets were within 0.38 eV, but 19 missed by over 1 eV, and the worst by 3.9 eV. Sorted afterwards, those with a face that is said to be made neutral by a partly filled plane, or with a warning of a field, did no better than predicting no change, and those with a gap of over 6 eV were about 1.2 eV off. The work and the dipole are unchecked. About a fifth of the library was added after this comparison: most of its magnets, ordered alloys and semimetals, every crystal of over 24 atoms, and those with Pr, Nd or a noble gas.", "properties": {"valence offset": {"bar": "missed, with a mean error in a change of 0.92 eV, against a bar of 0.35 and 1.76 for predicting no change", "least_change_taken_as_resolved": "0.95 eV"}, "conduction offset": {"bar": "missed, with a mean error in a change of 0.70 eV, against a bar of 0.35 and 1.42 for predicting no change", "least_change_taken_as_resolved": "0.95 eV"}}}, "known_limit": "Our DFT code often warns that a k-mesh, which is shifted off Γ, lacks the crystal's symmetry. For 107 bulk crystals with that warning, the HSE06 gaps were within 0.1 eV of VASP's. Its effect on the slabs is untested.", "warnings": ["Nothing tests how far the two crystals would react in time, or whether this interface could be grown. Other faces, endings or oxygen contents can give very different values."], "caution": "Some of these results are doubtful; see the notes after them.", "substrate": {"formula": "TeO3", "space_group": "R-3c", "lattice_lengths_A": [4.883, 4.883, 13.041], "face": "(10-11)", "cells_in_the_ending": 2, "outer_planes_before_relaxing": "O, O₂ at 0.6 Å, Te₂ at 1.0 Å, O₂ at 1.4 Å", "on_the_relaxed_bare_face": "each element's outermost atom lies at a depth of 0.0 Å for O and 1.2 Å for Te", "hse06_gap_eV": 3.15, "r2scan_rvv10_gap_without_spin_orbit_coupling_eV": 2.13, "spin_orbit_coupling_included": true, "bare_ionisation_energy_eV": 9.46, "bare_electron_affinity_eV": 6.31}, "film": {"formula": "Ge2ON2", "space_group": "Cmc2_1", "lattice_lengths_A": [9.301, 5.747, 5.109], "face": "(010)", "cells_in_the_ending": 1, "outer_planes_before_relaxing": "Ge₂N₂, O₂ at 0.7 Å, Ge₂N₂ at 1.3 Å, Ge₂N₂ at 2.9 Å", "on_the_relaxed_bare_face": "each element's outermost atom lies at a depth of 0.0 Å for O, 0.1 Å for N and 0.4 Å for Ge", "note": "The lattice lengths are the unstrained crystal's, and the bare levels the strained film's.", "hse06_gap_eV": 4.46, "r2scan_rvv10_gap_without_spin_orbit_coupling_eV": 3.38, "spin_orbit_coupling_included": true, "bare_ionisation_energy_eV": 7.95, "bare_electron_affinity_eV": 3.49}, "fit": "1 cell of Ge₂ON₂(010) on 2 of TeO₃(10-11), with [001] along [1-210], in 44.6 Å² and 142 atoms; the film is strained by −1.7% and −4.4% in the plane and +1.0% along its normal", "values": {"valence_offset_eV": 0.7, "conduction_offset_eV": 2.01, "work_of_separation_J_per_m2": 2.56, "shortest_distance_across_A": 1.41, "interface_dipole_eV": -0.81, "alignment": "staggered (type II), with the lower conduction edge in TeO₃ and the higher valence edge in Ge₂ON₂"}, "standard_errors": {}, "definitions": {"valence_offset_eV": "The film's valence edge less the substrate's.", "conduction_offset_eV": "The film's conduction edge less the substrate's.", "work_of_separation_J_per_m2": "The energy to part the interface into two relaxed slabs, with the film still strained.", "shortest_distance_across_A": "The shortest distance between an atom of the substrate and one of the film.", "interface_dipole_eV": "How far joining raises the film's levels against the substrate's, from where a common vacuum level puts them."}, "search": ["the learned potential PET-MAD, with D3's dispersion, relaxed 32 placings of 2 pairs of endings, and has a work of separation of 2.44 J/m² for this one", "TeO₃(10-11) is made neutral by a partly filled outer plane, and ends, before relaxing and in 2 cells of its face, in O, O₂ at 0.6 Å, Te₂ at 1.0 Å, O₂ at 1.4 Å", "Ge₂ON₂ ends, before relaxing and in one cell of its face, in Ge₂N₂, O₂ at 0.7 Å, Ge₂N₂ at 1.3 Å, Ge₂N₂ at 2.9 Å"], "other_endings": ["in the same DFT with Ge₂ON₂ ending in O, Ge₂N₂ at 0.6 Å, Ge₂N₂ at 2.2 Å, O₂ at 2.9 Å (the cut goes through a plane of O₂, and leaves it partly filled, with O), which ranks 0.32 J/m² behind: valence offset +0.89 eV, conduction offset +2.20 eV, dipole −0.94 eV and work of separation 2.47 J/m², with a bare ionisation energy of 7.63 eV for Ge₂ON₂ and N–O nearest across (its joined cell's furthest atom, of Ge, moved 0.99 Å; less sure, for a field in a slab, next to no gap in the joined cell, states deep in a bare slab's gap, a rearranged bare slab and the start of a reaction or of mixing)"], "bonding": "shortest distance across 1.41 Å (N–O, the film's atom first); contacts within 1.17 times their covalent radii and 0.7 Å of both atoms' shortest: N–O 2.2 per nm² at 1.41 Å, Ge–O 4.5 per nm² at 1.75–1.76 Å, N–Te 2.2 per nm² at 2.06 Å", "structure": {"cell_A": [[4.883, 0.0, 0.0], [0.0, 9.14, 0.0], [0.0, 0.0, 51.2]], "symbols": "O O O Te Te O O O O O O Te Te O O O O O O Te Te O O O O O O Te Te O O O O O O Te Te O O O O O O Te Te O O O O O O Te Te O O O O O O Te Te O O O O O O Te Te O O O N N Ge Ge O O Ge Ge N N N N Ge Ge O O Ge Ge N N N N Ge Ge O O Ge Ge N N N N Ge Ge O O Ge Ge N N N N Ge Ge O O Ge Ge N N N N Ge Ge O O Ge Ge N N N N Ge Ge O O Ge Ge N N", "substrate_atoms": 72, "positions_from_the_learned_potential_A": [[0.32, 8.35, 6.54], [1.04, 1.89, 6.62], [4.72, 7.19, 6.89], [0.06, 0.93, 7.79], [2.39, 5.6, 7.82], [3.23, 0.05, 8.18], [0.84, 4.58, 8.13], [4.15, 2.49, 8.68], [1.75, 7.11, 8.74], [0.88, 0.4, 9.43], [3.33, 4.99, 9.33], [0.01, 3.9, 9.79], [2.48, 8.54, 9.86], [1.59, 2.91, 10.19], [4.04, 7.5, 10.2], [3.23, 0.86, 10.81], [0.74, 5.4, 10.75], [4.04, 3.31, 11.39], [1.6, 7.87, 11.41], [2.45, 2.3, 11.85], [0.01, 6.85, 11.84], [0.88, 1.29, 12.23], [3.32, 5.85, 12.24], [1.76, 3.76, 12.85], [4.2, 8.33, 12.85], [3.32, 1.66, 13.41], [0.88, 6.23, 13.41], [2.44, 5.23, 13.85], [4.88, 0.66, 13.85], [4.01, 4.23, 14.29], [1.56, 8.8, 14.29], [0.69, 2.13, 14.86], [3.13, 6.69, 14.86], [1.56, 4.59, 15.42], [4.01, 0.02, 15.42], [4.88, 3.59, 15.86], [2.44, 8.16, 15.86], [3.32, 2.59, 16.3], [0.88, 7.16, 16.3], [4.2, 5.06, 16.87], [1.76, 0.49, 16.87], [0.88, 2.96, 17.43], [3.32, 7.53, 17.43], [4.88, 6.53, 17.87], [2.44, 1.96, 17.87], [1.56, 5.53, 18.31], [4.01, 0.96, 18.31], [3.13, 3.43, 18.88], [0.69, 8.0, 18.88], [4.01, 5.89, 19.49], [1.57, 1.35, 19.5], [2.43, 4.88, 19.91], [0.0, 0.34, 19.89], [0.85, 3.88, 20.39], [3.28, 8.47, 20.28], [1.7, 6.35, 20.92], [4.13, 1.78, 20.96], [3.28, 4.26, 21.56], [0.84, 8.85, 21.51], [2.43, 7.85, 21.86], [4.85, 3.24, 21.97], [4.05, 6.83, 22.25], [1.54, 2.21, 22.41], [0.69, 4.7, 23.06], [3.16, 0.11, 22.98], [1.69, 7.16, 23.47], [3.99, 2.53, 23.65], [4.86, 6.29, 23.87], [2.37, 1.54, 24.01], [3.29, 4.93, 24.47], [0.82, 0.52, 24.51], [1.66, 3.07, 24.94], [0.87, 5.14, 44.58], [0.87, 8.63, 44.58], [2.52, 5.4, 44.24], [2.52, 8.38, 44.24], [3.34, 6.88, 44.66], [0.6, 2.31, 43.89], [0.3, 3.95, 43.36], [0.3, 0.67, 43.36], [3.41, 4.31, 43.12], [3.41, 0.32, 43.12], [0.93, 0.53, 41.62], [0.93, 4.1, 41.62], [2.71, 0.73, 41.47], [2.71, 3.9, 41.47], [3.26, 2.31, 40.99], [0.75, 6.88, 41.0], [0.28, 8.47, 40.41], [0.28, 5.29, 40.41], [3.38, 8.7, 40.25], [3.38, 5.06, 40.25], [0.94, 5.07, 38.73], [0.94, 8.7, 38.73], [2.72, 5.31, 38.58], [2.72, 8.45, 38.57], [3.23, 6.88, 38.0], [0.78, 2.31, 38.09], [0.27, 3.89, 37.51], [0.28, 0.74, 37.51], [3.38, 4.13, 37.36], [3.38, 0.5, 37.35], [0.94, 0.5, 35.83], [0.94, 4.13, 35.83], [2.72, 0.74, 35.67], [2.72, 3.88, 35.67], [3.23, 2.31, 35.09], [0.78, 6.88, 35.19], [0.27, 8.46, 34.61], [0.28, 5.31, 34.61], [3.38, 8.7, 34.45], [3.38, 5.07, 34.45], [0.94, 5.07, 32.92], [0.94, 8.7, 32.92], [2.72, 5.31, 32.77], [2.72, 8.45, 32.77], [3.23, 6.88, 32.19], [0.78, 2.31, 32.29], [0.27, 3.89, 31.71], [0.28, 0.74, 31.71], [3.38, 4.13, 31.55], [3.38, 0.5, 31.55], [0.9, 0.5, 30.02], [0.98, 4.14, 30.04], [2.68, 0.74, 29.88], [2.75, 3.9, 29.87], [3.19, 2.31, 29.3], [0.77, 6.9, 29.41], [0.19, 8.45, 28.82], [0.37, 5.31, 28.82], [3.3, 8.72, 28.62], [3.47, 5.09, 28.67], [1.11, 4.99, 27.16], [0.78, 8.62, 27.11], [2.86, 5.4, 27.0], [2.56, 8.56, 26.93], [3.16, 7.01, 26.38], [0.26, 2.23, 27.05], [0.47, 3.66, 26.07], [0.05, 0.79, 26.07], [3.7, 4.44, 25.66], [3.17, 0.7, 25.76]], "relaxed_positions_A": [[0.32, 8.35, 6.54], [1.04, 1.89, 6.62], [4.72, 7.19, 6.89], [0.06, 0.93, 7.79], [2.39, 5.6, 7.82], [3.23, 0.05, 8.18], [0.84, 4.58, 8.13], [4.15, 2.49, 8.68], [1.75, 7.11, 8.74], [0.88, 0.4, 9.43], [3.33, 4.99, 9.33], [0.01, 3.9, 9.79], [2.48, 8.54, 9.86], [1.59, 2.91, 10.19], [4.04, 7.5, 10.2], [3.23, 0.86, 10.81], [0.74, 5.4, 10.75], [4.04, 3.31, 11.39], [1.6, 7.87, 11.41], [2.45, 2.3, 11.85], [0.01, 6.85, 11.84], [0.88, 1.29, 12.23], [3.32, 5.85, 12.24], [1.76, 3.76, 12.85], [4.2, 8.33, 12.85], [3.32, 1.66, 13.41], [0.88, 6.23, 13.41], [2.44, 5.23, 13.85], [4.88, 0.66, 13.85], [4.01, 4.23, 14.29], [1.56, 8.8, 14.29], [0.69, 2.13, 14.86], [3.13, 6.69, 14.86], [1.56, 4.59, 15.42], [4.01, 0.02, 15.42], [4.88, 3.59, 15.86], [2.44, 8.16, 15.86], [3.32, 2.59, 16.3], [0.88, 7.16, 16.3], [4.2, 5.06, 16.87], [1.76, 0.49, 16.87], [0.88, 2.96, 17.43], [3.32, 7.53, 17.43], [4.88, 6.53, 17.87], [2.44, 1.96, 17.87], [1.56, 5.53, 18.31], [4.01, 0.96, 18.31], [3.13, 3.43, 18.88], [0.69, 8.0, 18.88], [4.01, 5.89, 19.46], [1.56, 1.35, 19.46], [2.44, 4.89, 19.91], [0.0, 0.34, 19.89], [0.88, 3.89, 20.38], [3.3, 8.49, 20.29], [1.74, 6.36, 20.88], [4.18, 1.8, 20.92], [3.32, 4.26, 21.51], [0.87, 8.85, 21.46], [2.45, 7.84, 21.87], [4.88, 3.24, 21.97], [4.05, 6.86, 22.25], [1.56, 2.22, 22.38], [0.68, 4.71, 23.01], [3.15, 0.14, 22.95], [1.65, 7.18, 23.42], [4.0, 2.54, 23.6], [4.81, 6.26, 23.89], [2.39, 1.56, 23.99], [3.28, 4.98, 24.38], [0.85, 0.57, 24.47], [1.71, 3.1, 24.89], [0.93, 5.18, 44.55], [0.93, 8.67, 44.56], [2.58, 5.44, 44.22], [2.58, 8.42, 44.22], [3.4, 6.93, 44.64], [0.66, 2.35, 43.86], [0.35, 4.0, 43.33], [0.36, 0.71, 43.33], [3.47, 4.35, 43.1], [3.47, 0.36, 43.1], [0.99, 0.57, 41.59], [0.99, 4.14, 41.59], [2.77, 0.77, 41.45], [2.77, 3.94, 41.45], [3.32, 2.36, 40.97], [0.81, 6.92, 40.98], [0.34, 8.51, 40.39], [0.34, 5.34, 40.39], [3.44, 8.74, 40.23], [3.44, 5.11, 40.23], [1.0, 5.11, 38.7], [1.0, 8.74, 38.7], [2.78, 5.35, 38.55], [2.78, 8.5, 38.55], [3.29, 6.92, 37.97], [0.84, 2.35, 38.06], [0.33, 3.93, 37.48], [0.33, 0.78, 37.49], [3.44, 4.17, 37.33], [3.44, 0.54, 37.33], [1.0, 0.54, 35.8], [1.0, 4.17, 35.8], [2.78, 0.78, 35.65], [2.78, 3.93, 35.65], [3.29, 2.35, 35.07], [0.84, 6.92, 35.16], [0.33, 8.5, 34.58], [0.33, 5.35, 34.58], [3.44, 8.74, 34.43], [3.44, 5.11, 34.43], [1.0, 5.11, 32.9], [1.0, 8.74, 32.9], [2.78, 5.35, 32.75], [2.78, 8.5, 32.75], [3.29, 6.92, 32.17], [0.84, 2.35, 32.26], [0.33, 3.93, 31.68], [0.33, 0.78, 31.68], [3.44, 4.17, 31.53], [3.44, 0.54, 31.53], [0.96, 0.54, 29.99], [1.05, 4.19, 30.02], [2.74, 0.79, 29.85], [2.82, 3.95, 29.84], [3.26, 2.36, 29.28], [0.85, 6.95, 29.34], [0.24, 8.5, 28.79], [0.45, 5.34, 28.77], [3.35, 8.79, 28.58], [3.56, 5.12, 28.62], [1.21, 4.99, 27.14], [0.82, 8.68, 27.08], [2.95, 5.43, 26.94], [2.6, 8.61, 26.89], [3.21, 7.06, 26.36], [0.31, 2.29, 27.0], [0.54, 3.72, 26.02], [0.09, 0.84, 26.04], [3.82, 4.53, 25.61], [3.21, 0.73, 25.69]], "largest_force_eV_per_A": 0.039}, "notes_on_the_results": {"warnings": ["The slab of TeO₃ carries a field, by which its levels are put 0.32 eV higher at the interface than in its middle. The values are less sure for that.", "Alone, the slab of TeO₃ has states deep in its gap, as a face that isn't fully reconstructed does. Its bare levels, the dipole and the work may therefore be far from a real surface's, and so may the line-up where the crystals hardly bond.", "The joined cell has next to no gap in r²SCAN, so the offsets depend on how the states there are filled.", "Alone, the slab of TeO₃ has rearranged, moving an atom of O by 1.3 Å. Its bare levels are that slab's, and the work is measured against it."]}, "run_times": ["structure search with the learned potential PET-MAD and D3 (142 atoms): 437 s on 16 vCPUs (Intel Xeon).", "r²SCAN+rVV10 potentials and edges of a bulk crystal in our DFT code, 2 runs (8 to 10 atoms): 5 to 7 s each on 16 vCPUs (AMD EPYC, Intel Xeon).", "HSE06 band edges of a bulk crystal in our DFT code, 2 runs (8 to 10 atoms): 11 to 33 s each on 16 vCPUs (AMD EPYC).", "r²SCAN+rVV10 relaxation of a slab in our DFT code, 5 runs (70 to 142 atoms): 40 to 1,024 s each on 16 vCPUs (AMD EPYC).", "r²SCAN+rVV10 single point of a slab in our DFT code, 5 runs (70 to 142 atoms): 25 to 257 s each on 16 vCPUs (AMD EPYC, Intel Xeon)."]}